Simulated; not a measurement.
{"title": "Diffusion of He through OsAl, as an interstitial", "series": ["He in intermetallic compounds, between the sites", "Light impurities in OsAl, between the sites"], "method": "Plane-wave PAW DFT in VASP 6.6.1, in a neutral periodic cell of the ideal crystal, of fixed size, with no spin–orbit coupling. The supercells have no spin, though PBEsol tested the guest's main structures for a moment. The learned potentials PET-MAD-S 1.6 and PET-OMAD-S 1.0 proposed structures and shaped the optimiser's steps, and give none of the values. r²SCAN relaxed them with quicker settings: a coarse 2×2×2 k-mesh, a smearing of 0.2 eV, a cutoff of 400 eV, and softer PAW datasets, some with fewer semicore shells. Those also gave the guest's force constants, by central differences with the host held still. Its final energies are single points at 500 eV, with the recommended or harder datasets, on a 5×5×5 mesh in the coarse mesh's density (Harris's energy), extrapolated from a smearing of 0.1 eV to none. For those each structure was given any symmetry that it had within 0.1 Å, and stretched to those datasets' lattice, which was relaxed at 800 eV. r²SCAN+rVV10, PBEsol and RPBE gave single points at those structures on the coarse mesh, stretched to each one's own lattice (for r²SCAN+rVV10 only to first order, by the pressure), and take r²SCAN's correction for the mesh and its force constants. Each relaxed its own gases and elements.", "search": "Between them the potentials found 9 forms and tried 57 paths. r²SCAN's runs on those that could matter numbered 4 for single points, 3 for relaxations and 1 for searches for saddles. Each new saddle that converged was followed down to its ends. Twenty random cases were searched again, harder and from another seed but with the same potentials. They gave no path that was over 0.02 eV (1%) lower. The guest may push out a host atom that stays near, but the crystal has no other defect. In a real film, grain boundaries are often much faster than the lattice.", "definitions": "A migration barrier is the highest saddle of the lowest path found on which the guest can travel without end in those directions, over its lowest form. Directions are on the conventional cell's three axes. The diffusivity is a lone interstitial's, from harmonic transition-state theory for each hop found, summed over the crystal's network of them. It counts only the guest's own vibrations, and leaves out the host's, tunnelling, recrossing, expansion, melting and changes of phase. The theory fails where a barrier is under a few kT, and an error of 0.1 eV is 0.75 decades at 400 °C. The activation energy and D₀ are those of the tangent to ln D against 1/kT. The permeability is the interstitials' steady flux times a film's thickness, with 1 bar of each named gas on one side and no guest on the other. It assumes a dilute solution, surfaces in equilibrium with the gases, and that no compound of the guest forms, so under a reactive gas it's only a coefficient, to be scaled down to the guest's real activity. A relaxation volume is the defect's swelling of the crystal at a fixed shape: the rise in the cell's pressure times its volume, over the bulk modulus for an even scaling of the perfect crystal. A free crystal's can differ much where the crystal is anisotropic or its atoms shift under pressure, and a small one even in sign. The strain energy is roughly what the even swelling would release, and hasn't been taken off.", "known_errors": "We found no sound measurement for this sort of guest and host, so these values are unchecked. In tests, a still finer mesh moved barriers by up to 0.04 eV (3%) in eight cases, harder datasets at 600 eV by up to 0.01 eV (1%) in six, and a self-consistent density by as much in five. The fine mesh's own correction can be 0.2 eV (about 10%), so the path that the coarse one chose may not be quite the lowest. The cell's size wasn't tested. Relaxation volumes come from the coarse mesh, and were up to 12% off for five interstitials, and probably about 20% for copper's vacancy, though one doubtful test gave 50%. A hop that seemed to lie well under the highest had only one single point, which can miss its top.", "host": {"name": "OsAl", "structure": "CsCl type", "space_group": "Pm-3m (221)", "r²SCAN lattice constants, Å": [2.998, 2.998, 2.998], "r²SCAN bulk modulus, under a uniform stretch with no relaxation, GPa": 260, "supercell": "108 sites, about 13 Å or more from their images", "formation energy, eV per atom": {"r²SCAN": -0.48, "r²SCAN+rVV10": -0.46, "PBEsol": -0.37, "RPBE": -0.39}, "r²SCAN mean Bader charges, e": {"Os": -2.2, "Al": 2.2}}, "traps": "In r²SCAN, the Al vacancy binds this guest by 3.24 eV. That vacancy isn't a plain one: when alone a host atom takes another element's site, and with the guest a host atom takes another element's site. In r²SCAN, the Os vacancy binds this guest by 3.41 eV. With vacancies in equilibrium, r²SCAN has at most about 10^-14 of the guests as interstitials at 400 °C. So a measured diffusivity would be that much lower, unless the guest moves faster with vacancies, which wasn't calculated. Such traps lower the effective diffusivity, but not the steady permeation by interstitials.", "values": {"migration barrier in all three dimensions, eV": {"static": {"r²SCAN": 0.67, "r²SCAN+rVV10": 0.64, "PBEsol": 0.54, "RPBE": 0.65}, "with zero-point energies": {"r²SCAN": 0.67, "r²SCAN+rVV10": 0.64, "PBEsol": 0.54, "RPBE": 0.65}}, "agreement": "r²SCAN, r²SCAN+rVV10, PBEsol and RPBE put the lowest static barrier from 0.54 to 0.67 eV, a spread of 19% of r²SCAN's value.", "diffusivity": {"log₁₀ D, with D in m²/s": {"100 °C": {"r²SCAN": -15.5, "r²SCAN+rVV10": -15.2, "PBEsol": -13.7, "RPBE": -15.2}, "400 °C": {"r²SCAN": -11.4, "r²SCAN+rVV10": -11.2, "PBEsol": -10.4, "RPBE": -11.3}, "800 °C": {"r²SCAN": -9.5, "r²SCAN+rVV10": -9.4, "PBEsol": -8.9, "RPBE": -9.4}}, "activation energy at 400 °C, eV": {"r²SCAN": 0.68, "r²SCAN+rVV10": 0.65, "PBEsol": 0.55, "RPBE": 0.66}, "log₁₀ D₀ at 400 °C, with D₀ in m²/s": {"r²SCAN": -6.3, "r²SCAN+rVV10": -6.3, "PBEsol": -6.3, "RPBE": -6.3}}, "log₁₀ of the permeability, in atoms m⁻¹ s⁻¹": {"under He": {"100 °C": {"r²SCAN": -60.4, "r²SCAN+rVV10": -60.4, "PBEsol": -57.0, "RPBE": -60.4}, "400 °C": {"r²SCAN": -26.1, "r²SCAN+rVV10": -26.1, "PBEsol": -24.2, "RPBE": -26.1}, "800 °C": {"r²SCAN": -10.2, "r²SCAN+rVV10": -10.2, "PBEsol": -9.0, "RPBE": -10.2}}}}, "the lowest form, in r²SCAN": {"form": "The guest lies 1.5 Å from the nearest site, which is one of Os.", "guest's nearest atoms' distances, Å": {"Os": [1.94, 1.94], "Al": [2.26, 2.26, 2.26, 2.26]}, "guest's Bader charge, e": -0.16, "guest's Bader volume, Å³": 4.0, "quanta of the guest's vibrations, meV": [54, 54, 78], "relaxation volume, Å³": 10.4, "strain energy of the fixed cell, eV": 0.06, "atoms around the guest (x y z from it, Å)": "Os 0.00 0.00 1.94; Os 0.00 0.00 -1.94; Al -1.60 -1.60 0.00; Al 1.60 1.60 0.00; Al -1.60 1.60 0.00; Al 1.60 -1.60 0.00; Os -2.92 0.00 -1.51; Os 0.00 -2.92 -1.51; Os -2.92 0.00 1.51; Os 0.00 -2.92 1.51; Os 0.00 2.92 -1.51; Os 2.92 0.00 -1.51; Os 0.00 2.92 1.51; Os 2.92 0.00 1.51"}, "the highest saddle for travel in all three dimensions, in r²SCAN": {"on a hop in which": "the guest moves 2.12 Å", "form": "The guest lies 1.35 Å from the nearest site, which is one of Os.", "guest's nearest atoms' distances, Å": {"Os": [1.67], "Al": [1.96, 1.96]}, "guest's Bader charge, e": -0.18, "guest's Bader volume, Å³": 3.6, "quanta of the guest's vibrations across the path, meV": [58, 128], "relaxation volume, Å³": 7.9, "strain energy of the fixed cell, eV": 0.03, "atoms around the guest (x y z from it, Å)": "Os 1.18 -1.18 0.00; Al -0.66 0.66 -1.72; Al -0.66 0.66 1.72; Os -2.11 -0.95 0.00; Os 0.95 2.11 0.00; Os -2.01 2.01 0.00; Al -0.57 -2.46 1.51; Al 2.46 0.57 -1.51; Al 2.46 0.57 1.51; Al -0.57 -2.46 -1.51; Os 0.95 -0.95 2.96; Os 0.95 -0.95 -2.96"}, "path": {"about": "These hops can be repeated without end, with any steps between forms that differ by under 0.35 Å, which are taken to have no barrier and aren't listed. Energies here are r²SCAN's with the quicker settings, which can be 0.1 eV or more off, over form A, which is the lowest. A form with no energy wasn't fully relaxed in DFT, and its shape may be a learned potential's.", "forms": {"A": {"energy, eV": 0.0, "form": "The guest lies 1.5 Å from the nearest site, which is one of Os.", "guest's nearest atoms' distances, Å": {"Os": [1.94, 1.94], "Al": [2.26, 2.26, 2.26, 2.26]}}}, "hops": [{"from": "A", "to": "A", "in which": "the guest moves 2.12 Å", "top, eV": 0.74}]}, "run_times": ["a perfect crystal, relaxed in r²SCAN in VASP, 4 runs (1 to 2 atoms): 27 to 137 s each on 32 vCPUs (AMD EPYC).", "a perfect crystal, relaxed in PBEsol in VASP, 3 runs (1 to 2 atoms): 27 to 79 s each on 32 vCPUs (AMD EPYC).", "a perfect crystal, relaxed in RPBE in VASP, 3 runs (1 to 2 atoms): 27 to 114 s each on 32 vCPUs (AMD EPYC, Intel Xeon).", "a perfect crystal, relaxed in r²SCAN+rVV10 in VASP, 3 runs (1 to 2 atoms): 52 to 134 s each on 32 vCPUs (AMD EPYC, Intel Xeon).", "a reference gas, relaxed in r²SCAN in VASP, with its vibrations (1 atoms): 48 s on 16 vCPUs (AMD EPYC).", "a reference gas, relaxed in PBEsol in VASP, with its vibrations (1 atoms): 33 s on 16 vCPUs (AMD EPYC).", "a reference gas, relaxed in RPBE in VASP, with its vibrations (1 atoms): 43 s on 16 vCPUs (AMD EPYC).", "a reference gas, relaxed in r²SCAN+rVV10 in VASP, with its vibrations (1 atoms): 65 s on 16 vCPUs (AMD EPYC).", "single points in r²SCAN and r²SCAN+rVV10 in VASP, with Bader charges by critic2, and r²SCAN's levels on the fine mesh, 3 runs (108 to 109 atoms): 2,619 to 5,302 s each on 32 vCPUs (AMD EPYC, Intel Xeon).", "a PBEsol single point in VASP, on the coarse mesh, 3 runs (108 to 109 atoms): 424 to 683 s each on 16 vCPUs (AMD EPYC, Intel Xeon).", "a RPBE single point in VASP, on the coarse mesh, 3 runs (108 to 109 atoms): 488 to 961 s each on 16 vCPUs (AMD EPYC).", "a search for forms and paths with the learned potential PET-MAD-S 1.6, which only proposes structures (109 atoms): 333 s on 8 vCPUs (Intel Xeon).", "a search for forms and paths with the learned potential PET-OMAD-S 1.0, which only proposes structures (109 atoms): 569 s on 8 vCPUs (Intel Xeon).", "the choice of the next runs, with any further paths from the learned potential PET-MAD-S 1.6, 3 runs: 2 to 3 s each on 4 vCPUs (AMD EPYC, Intel Xeon).", "a r²SCAN single point in VASP, to screen a proposed structure, 4 runs (109 atoms): 484 to 845 s each on 16 vCPUs (AMD EPYC, Intel Xeon).", "a r²SCAN relaxation in VASP, with the guest's force constants, 3 runs (109 atoms): 1,872 to 4,127 s each on 32 vCPUs (AMD EPYC).", "a r²SCAN search for a saddle in VASP, with the guest's force constants and a descent to its ends (109 atoms): 2,451 s on 32 vCPUs (AMD EPYC).", "PBEsol single points in VASP, with and without spin, 2 runs (109 atoms): 1,159 to 1,530 s each on 16 vCPUs (AMD EPYC)."]}